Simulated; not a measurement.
{"material": "Fm-3m Au(100) on Pbam PbZrO₃(001)", "family": "metals on semiconductors and insulators", "design": {"substrate": "PbZrO3", "film": "Au", "fit": 1}, "method": "One abrupt interface between two stoichiometric slabs in vacuum, at 0 K, with the film strained to the substrate. Indices are on the axes of each space group's standard setting. Each crystal was relaxed beforehand in r²SCAN+rVV10 in VASP. The learned potential PET-MAD ranked its faces and endings, and with D3 chose the arrangement, and but for magnetic metals and some other magnets set the film's thinning and inner displacements and each slab's far face, which DFT holds as they are. r²SCAN+rVV10 in our DFT code (PAW, 480 eV, dipole correction) relaxed up to 6 Å on each side of the interface, and the same atoms of each slab alone, for up to three pairs of endings. The values are those of the pair with the highest work of separation less the cost of its two cuts, which is the potential's less what the bare slabs gain in DFT. Band edges are those of the unstrained bulk crystals in HSE06, plus any spin–orbit shift from r²SCAN in VASP, lined up by the atoms' potentials in each slab's middle, and followed to the interface along any field there.", "check_against_measurements": {"summary": "The barriers were compared with published measurements on 249 pairs, whatever face was measured and with a pair's two barriers related by its measured gap, and were 0.45 eV off for electrons and 0.53 for holes (root mean square), with the largest misses on wide gaps. Their differences between two substrates under one metal beat predicting none, though for electrons only narrowly without the gaps of over 5 eV, but those between two metals on one substrate didn't: they were 0.44 eV off against 0.38, though 70% of those measured at 0.2 eV or more had the right sign. The works were compared with those of 62 pairs, mostly from liquid drops on ceramics or glass and then raised by 28% (the median by which the solid metals' calculated surface energies exceed their liquids' measured surface tensions), and were 0.76 J/m² too high on average, most of all on nitrides, SiC and diamond, and their differences were worse than predicting none (1.04 against 0.54 J/m²). The dipole is unchecked. Where two metals' barriers were calculated to differ by 0.65 eV or more, the measured difference was typically a third of that, so a ranking of metals is the calculation's, and may not hold in real contacts. The 25 electron barriers that were calculated at 0.6 eV or less, with 1.5 eV or more for holes, were 0.5 eV too low on average. About a fifth of the library was added after this comparison: most of its magnets, ordered alloys and semimetals, every crystal of over 24 atoms, and those with Pr, Nd or a noble gas. Eleven electron barriers with those metals, seven of them Cr's, were then 0.77 eV off, or 0.43 without Cr on BN, which was 2.2 eV too low. Three more were stopped unfinished.", "properties": {"electron barrier": {"bar": "missed, with an error in a change of substrate of 0.63 eV, against a bar of 0.40 and 1.31 for predicting no change", "least_change_taken_as_resolved": "0.65 eV"}, "hole barrier": {"bar": "missed, with an error in a change of substrate of 0.80 eV, against a bar of 0.40 and 1.71 for predicting no change", "least_change_taken_as_resolved": "0.8 eV"}}, "failed": {"a barrier's change between two metals on one substrate": "an error of 0.44 eV, against a bar of 0.40 and 0.38 for predicting no change", "work of separation": "an error in a change of 1.04 J/m², against a bar of 0.45 and 0.54 for predicting no change"}}, "warnings": ["Only those faces of PbZrO₃ that have small cells were tried, so it may have one of lower energy.", "Nothing tests how far the two crystals would react in time, or whether this interface could be grown. Other faces, endings or oxygen contents can give very different values."], "caution": "Some of these results are doubtful; see the notes after them.", "substrate": {"formula": "PbZrO3", "space_group": "Pbam", "lattice_lengths_A": [5.88, 11.804, 8.193], "face": "(001)", "cells_in_the_ending": 1, "outer_planes_before_relaxing": "O₄, Zr₄O₄ at 0.5 Å, Pb₄O₄ at 2.4 Å", "on_the_relaxed_bare_face": "each element's outermost atom lies at a depth of 0.0 Å for O, 0.4 Å for Zr and 2.2 Å for Pb", "hse06_gap_eV": 3.53, "r2scan_rvv10_gap_without_spin_orbit_coupling_eV": 3.12, "spin_orbit_coupling_included": true, "bare_ionisation_energy_eV": 5.81, "bare_electron_affinity_eV": 2.28}, "film": {"formula": "Au", "space_group": "Fm-3m", "lattice_lengths_A": [4.112, 4.112, 4.112], "face": "(100)", "cells_in_the_ending": 1, "outer_planes_before_relaxing": "Au, Au at 2.1 Å", "note": "The lattice lengths are the unstrained crystal's, and the bare levels the strained film's.", "bare_work_function_eV": 5.11}, "fit": "8 cells of Au(100) on 1 of PbZrO₃(001), with [011] along [100], in 69.4 Å² and 168 atoms; the film is strained by +1.5% and +1.1% in the plane and −2.4% along its normal", "values": {"electron_barrier_eV": 1.53, "hole_barrier_eV": 2.0, "work_of_separation_J_per_m2": 1.12, "shortest_distance_across_A": 2.28, "interface_dipole_eV": 1.3}, "standard_errors": {"electron_barrier_eV": 0.01, "hole_barrier_eV": 0.01, "interface_dipole_eV": 0.03, "shortest_distance_across_A": 0.03}, "definitions": {"electron_barrier_eV": "The substrate's conduction edge less the Fermi level.", "hole_barrier_eV": "The Fermi level less the substrate's valence edge.", "work_of_separation_J_per_m2": "The energy to part the interface into two relaxed slabs, with the film still strained.", "shortest_distance_across_A": "The shortest distance between an atom of the substrate and one of the film.", "interface_dipole_eV": "How far joining raises the film's levels against the substrate's, from where a common vacuum level puts them.", "standard_errors": "Rough allowances for tied endings, a field in a slab, charge in r²SCAN's bands or a semimetal's gap on the k-mesh. They aren't statistical, and leave out the method's own error."}, "search": ["the learned potential PET-MAD, with D3's dispersion, relaxed 30 placings of 3 pairs of endings, and has a work of separation of 1.12 J/m² for this one", "PbZrO₃ ends, before relaxing and in one cell of its face, in O₄, Zr₄O₄ at 0.5 Å, Pb₄O₄ at 2.4 Å"], "other_endings": ["in the same DFT with PbZrO₃ ending in Zr₄O₄, O₄ at 0.5 Å, Pb₄O₄ at 2.3 Å, which ranks 0.01 J/m² behind: electron barrier 1.51 eV, hole barrier 2.02 eV, dipole +1.35 eV and work of separation 1.12 J/m², with a bare ionisation energy of 5.78 eV for PbZrO₃ and Au–O nearest across (its joined cell's furthest atom, of O, moved 0.22 Å)", "in the same DFT with PbZrO₃ ending in Pb₄O₄, Zr₄O₄ at 1.9 Å, O₄ at 2.3 Å, which ranks 0.29 J/m² behind: electron barrier 1.85 eV, hole barrier 1.69 eV, dipole +1.42 eV and work of separation 0.84 J/m², with a bare ionisation energy of 5.37 eV for PbZrO₃ and Au–O nearest across (its joined cell's furthest atom, of Pb, moved 0.23 Å)", "another pair of endings ties with the first, in this ranking or in the potential's alone, so its values could have come first"], "bonding": "shortest distance across 2.28 Å (Au–O, the film's atom first); contacts within 1.17 times their covalent radii and 0.7 Å of both atoms' shortest: Au–O 2.9 per nm² at 2.28 Å, Au–Zr 11.5 per nm² at 3.28–3.30 Å", "structure": {"cell_A": [[5.88, 0.0, 0.0], [0.0, 11.804, 0.0], [0.0, 0.0, 50.4]], "symbols": "Pb Pb Pb Pb O O O O O O O O Zr Zr Zr Zr O O O O Pb Pb Pb Pb O O O O O O O O Zr Zr Zr Zr O O O O Pb Pb Pb Pb O O O O O O O O Zr Zr Zr Zr O O O O Pb Pb Pb Pb O O O O O O O O Zr Zr Zr Zr O O O O Pb Pb Pb Pb O O O O O O O O Zr Zr Zr Zr O O O O Pb Pb Pb Pb O O O O O O O O Zr Zr Zr Zr O O O O Au Au Au Au Au Au Au Au Au Au Au Au Au Au Au Au Au Au Au Au Au Au Au Au Au Au Au Au Au Au Au Au Au Au Au Au Au Au Au Au Au Au Au Au Au Au Au Au", "substrate_atoms": 120, "positions_from_the_learned_potential_A": [[0.82, 1.59, 7.58], [4.79, 10.03, 7.91], [3.76, 4.32, 7.58], [1.85, 7.67, 7.92], [1.24, 9.85, 7.88], [4.61, 2.26, 8.04], [4.18, 7.85, 7.88], [1.67, 3.64, 8.04], [0.28, 0.32, 9.47], [3.23, 5.58, 9.48], [0.26, 6.09, 9.71], [3.19, 11.62, 9.71], [4.49, 7.27, 9.85], [1.43, 4.41, 9.98], [4.36, 1.49, 9.98], [1.54, 10.44, 9.85], [5.47, 9.19, 9.99], [0.03, 3.01, 10.49], [2.97, 2.89, 10.49], [2.53, 8.52, 9.99], [1.24, 1.54, 11.97], [4.63, 10.25, 11.98], [4.18, 4.36, 11.97], [1.69, 7.46, 11.98], [1.18, 10.56, 11.91], [4.71, 1.02, 11.99], [4.12, 7.15, 11.91], [1.77, 4.88, 11.99], [0.18, 2.82, 13.75], [5.7, 8.99, 13.75], [2.76, 8.72, 13.75], [3.12, 3.09, 13.75], [1.42, 4.43, 14.02], [4.46, 7.37, 14.02], [1.52, 10.34, 14.02], [4.36, 1.47, 14.02], [0.0, 5.9, 14.2], [2.94, 0.0, 14.2], [0.0, 0.0, 14.41], [2.94, 5.9, 14.41], [1.19, 1.45, 16.06], [4.69, 10.35, 16.06], [4.13, 4.45, 16.06], [1.75, 7.35, 16.06], [1.32, 9.95, 16.06], [4.56, 1.86, 16.06], [4.26, 7.76, 16.06], [1.62, 4.04, 16.06], [0.0, 0.0, 17.72], [2.94, 5.9, 17.72], [0.0, 5.9, 17.93], [2.94, 0.0, 17.93], [4.46, 7.37, 18.11], [1.42, 4.43, 18.11], [4.36, 1.47, 18.11], [1.52, 10.34, 18.11], [5.7, 8.99, 18.37], [0.18, 2.82, 18.37], [3.12, 3.09, 18.37], [2.76, 8.72, 18.37], [1.23, 1.52, 20.16], [4.65, 10.28, 20.16], [4.17, 4.38, 20.16], [1.71, 7.42, 20.16], [1.18, 10.69, 20.16], [4.7, 1.11, 20.16], [4.12, 7.01, 20.16], [1.76, 4.79, 20.16], [0.18, 2.82, 21.95], [5.7, 8.99, 21.95], [2.76, 8.72, 21.95], [3.12, 3.09, 21.95], [1.42, 4.43, 22.21], [4.46, 7.37, 22.21], [1.52, 10.34, 22.21], [4.36, 1.47, 22.21], [0.0, 5.9, 22.39], [2.94, 0.0, 22.39], [0.0, 0.0, 22.6], [2.94, 5.9, 22.6], [1.19, 1.45, 24.26], [4.69, 10.35, 24.26], [4.13, 4.45, 24.26], [1.75, 7.35, 24.26], [1.32, 9.95, 24.26], [4.56, 1.86, 24.26], [4.26, 7.76, 24.26], [1.62, 4.04, 24.26], [0.0, 0.0, 25.91], [2.94, 5.9, 25.91], [5.88, 5.9, 26.1], [2.94, 0.0, 26.09], [4.46, 7.38, 26.3], [1.42, 4.43, 26.3], [4.36, 1.48, 26.3], [1.52, 10.33, 26.3], [5.72, 8.97, 26.57], [0.16, 2.83, 26.57], [3.1, 3.07, 26.57], [2.78, 8.73, 26.57], [1.29, 1.55, 28.4], [4.59, 10.26, 28.4], [4.23, 4.36, 28.41], [1.64, 7.45, 28.4], [1.28, 10.65, 28.36], [4.61, 1.15, 28.36], [4.22, 7.06, 28.36], [1.67, 4.75, 28.36], [0.05, 2.93, 30.0], [5.82, 8.89, 30.0], [2.88, 8.82, 30.0], [2.99, 2.97, 30.0], [1.45, 4.44, 30.35], [4.43, 7.37, 30.35], [1.49, 10.34, 30.35], [4.39, 1.46, 30.35], [0.01, 5.91, 30.39], [2.96, 11.79, 30.39], [0.01, 0.01, 30.53], [2.95, 5.89, 30.52], [4.43, 4.43, 42.82], [2.95, 5.9, 40.84], [4.43, 4.43, 38.82], [2.96, 5.91, 36.82], [4.43, 4.44, 34.79], [2.97, 5.9, 32.79], [4.43, 1.48, 42.82], [2.95, 2.95, 40.84], [4.43, 1.48, 38.82], [2.96, 2.95, 36.8], [4.44, 1.47, 34.8], [2.97, 2.93, 32.8], [4.43, 10.33, 42.82], [2.95, 11.8, 40.84], [4.43, 10.33, 38.82], [2.96, 0.01, 36.82], [4.44, 10.34, 34.79], [2.97, 0.0, 32.8], [4.43, 7.38, 42.82], [2.95, 8.85, 40.84], [4.43, 7.38, 38.82], [2.96, 8.86, 36.8], [4.43, 7.37, 34.8], [2.97, 8.87, 32.8], [1.49, 4.43, 42.82], [0.01, 5.9, 40.84], [1.49, 4.43, 38.82], [0.02, 5.91, 36.82], [1.5, 4.44, 34.8], [0.03, 5.91, 32.8], [1.49, 1.48, 42.82], [0.01, 2.95, 40.84], [1.49, 1.48, 38.82], [0.02, 2.96, 36.8], [1.49, 1.47, 34.79], [0.03, 2.98, 32.8], [1.49, 10.33, 42.82], [0.01, 11.8, 40.84], [1.49, 10.33, 38.82], [0.02, 0.01, 36.82], [1.49, 10.35, 34.8], [0.03, 11.8, 32.79], [1.49, 7.38, 42.82], [0.01, 8.85, 40.84], [1.49, 7.38, 38.82], [0.02, 8.86, 36.8], [1.5, 7.37, 34.79], [0.03, 8.84, 32.8]], "relaxed_positions_A": [[0.82, 1.59, 7.58], [4.79, 10.03, 7.91], [3.76, 4.32, 7.58], [1.85, 7.67, 7.92], [1.24, 9.85, 7.88], [4.61, 2.26, 8.04], [4.18, 7.85, 7.88], [1.67, 3.64, 8.04], [0.28, 0.32, 9.47], [3.23, 5.58, 9.48], [0.26, 6.09, 9.71], [3.19, 11.62, 9.71], [4.49, 7.27, 9.85], [1.43, 4.41, 9.98], [4.36, 1.49, 9.98], [1.54, 10.44, 9.85], [5.47, 9.19, 9.99], [0.03, 3.01, 10.49], [2.97, 2.89, 10.49], [2.53, 8.52, 9.99], [1.24, 1.54, 11.97], [4.63, 10.25, 11.98], [4.18, 4.36, 11.97], [1.69, 7.46, 11.98], [1.18, 10.56, 11.91], [4.71, 1.02, 11.99], [4.12, 7.15, 11.91], [1.77, 4.88, 11.99], [0.18, 2.82, 13.75], [5.7, 8.99, 13.75], [2.76, 8.72, 13.75], [3.12, 3.09, 13.75], [1.42, 4.43, 14.02], [4.46, 7.37, 14.02], [1.52, 10.34, 14.02], [4.36, 1.47, 14.02], [0.0, 5.9, 14.2], [2.94, 0.0, 14.2], [0.0, 0.0, 14.41], [2.94, 5.9, 14.41], [1.19, 1.45, 16.06], [4.69, 10.35, 16.06], [4.13, 4.45, 16.06], [1.75, 7.35, 16.06], [1.32, 9.95, 16.06], [4.56, 1.86, 16.06], [4.26, 7.76, 16.06], [1.62, 4.04, 16.06], [0.0, 0.0, 17.72], [2.94, 5.9, 17.72], [0.0, 5.9, 17.93], [2.94, 0.0, 17.93], [4.46, 7.37, 18.11], [1.42, 4.43, 18.11], [4.36, 1.47, 18.11], [1.52, 10.34, 18.11], [5.7, 8.99, 18.37], [0.18, 2.82, 18.37], [3.12, 3.09, 18.37], [2.76, 8.72, 18.37], [1.23, 1.52, 20.16], [4.65, 10.28, 20.16], [4.17, 4.38, 20.16], [1.71, 7.42, 20.16], [1.18, 10.69, 20.16], [4.7, 1.11, 20.16], [4.12, 7.01, 20.16], [1.76, 4.79, 20.16], [0.18, 2.82, 21.95], [5.7, 8.99, 21.95], [2.76, 8.72, 21.95], [3.12, 3.09, 21.95], [1.42, 4.43, 22.21], [4.46, 7.37, 22.21], [1.52, 10.34, 22.21], [4.36, 1.47, 22.21], [0.0, 5.9, 22.39], [2.94, 0.0, 22.39], [0.0, 0.0, 22.6], [2.94, 5.9, 22.6], [1.19, 1.45, 24.26], [4.69, 10.35, 24.26], [4.13, 4.45, 24.26], [1.75, 7.35, 24.26], [1.32, 9.95, 24.26], [4.56, 1.86, 24.26], [4.26, 7.76, 24.26], [1.62, 4.04, 24.26], [0.0, 0.0, 25.91], [2.94, 5.9, 25.91], [5.88, 5.9, 26.09], [2.94, 0.0, 26.09], [4.46, 7.37, 26.29], [1.42, 4.43, 26.29], [4.36, 1.47, 26.29], [1.52, 10.34, 26.29], [5.73, 8.97, 26.59], [0.15, 2.84, 26.59], [3.09, 3.06, 26.59], [2.79, 8.74, 26.59], [1.32, 1.56, 28.4], [4.56, 10.24, 28.4], [4.26, 4.34, 28.4], [1.62, 7.47, 28.4], [1.28, 10.68, 28.36], [4.61, 1.12, 28.36], [4.22, 7.03, 28.36], [1.67, 4.78, 28.36], [0.06, 2.92, 29.99], [5.82, 8.89, 30.0], [2.88, 8.82, 30.0], [3.01, 2.98, 30.0], [1.46, 4.45, 30.32], [4.42, 7.36, 30.32], [1.48, 10.35, 30.32], [4.4, 1.45, 30.32], [0.01, 5.91, 30.45], [2.95, 11.8, 30.45], [0.01, 0.01, 30.59], [2.95, 5.9, 30.59], [4.42, 4.42, 42.88], [2.95, 5.9, 40.89], [4.43, 4.43, 38.87], [2.96, 5.9, 36.88], [4.42, 4.44, 34.86], [2.95, 5.9, 32.87], [4.42, 1.47, 42.88], [2.95, 2.95, 40.89], [4.43, 1.48, 38.87], [2.96, 2.95, 36.85], [4.43, 1.47, 34.85], [2.95, 2.94, 32.86], [4.42, 10.33, 42.88], [2.95, 11.8, 40.89], [4.43, 10.33, 38.87], [2.96, 0.0, 36.88], [4.43, 10.34, 34.86], [2.95, 0.0, 32.86], [4.42, 7.37, 42.88], [2.95, 8.85, 40.89], [4.43, 7.38, 38.87], [2.96, 8.86, 36.85], [4.42, 7.37, 34.85], [2.96, 8.86, 32.86], [1.48, 4.42, 42.88], [0.01, 5.9, 40.89], [1.48, 4.43, 38.87], [0.01, 5.9, 36.88], [1.48, 4.44, 34.85], [0.01, 5.91, 32.86], [1.48, 1.47, 42.88], [0.01, 2.95, 40.89], [1.48, 1.48, 38.87], [0.01, 2.96, 36.85], [1.48, 1.47, 34.86], [0.01, 2.96, 32.86], [1.48, 10.33, 42.88], [0.01, 11.8, 40.89], [1.48, 10.33, 38.87], [0.02, 0.0, 36.88], [1.48, 10.34, 34.85], [0.01, 11.81, 32.87], [1.48, 7.37, 42.88], [0.01, 8.85, 40.89], [1.48, 7.38, 38.87], [0.01, 8.85, 36.85], [1.49, 7.37, 34.86], [0.02, 8.85, 32.86]], "largest_force_eV_per_A": 0.011}, "notes_on_the_results": {"known_limit": "Against measurements of liquid metals on crystals with a gap, this method's works of separation did worse than predicting no change. They are those of ideal, clean faces, and can be many times the measured ones, above all on diamond, SiC and nitrides. "}, "run_times": ["structure search with the learned potential PET-MAD and D3 (168 atoms): 552 s on 16 vCPUs (AMD EPYC).", "r²SCAN+rVV10 potentials and edges of a bulk crystal in our DFT code (40 atoms): 16 s on 16 vCPUs (Intel Xeon).", "HSE06 band edges of a bulk crystal in our DFT code (40 atoms): 50 s on 60 vCPUs (AMD EPYC).", "r²SCAN+rVV10 relaxation of a slab in our DFT code, 7 runs (48 to 168 atoms): 78 to 1,654 s each on 16 vCPUs (AMD EPYC, Intel Xeon).", "r²SCAN+rVV10 single point of a slab in our DFT code, 3 runs (168 atoms): 359 to 503 s each on 60 vCPUs (AMD EPYC, Intel Xeon).", "r²SCAN+rVV10 single point of a slab in our DFT code, 4 runs (48 to 120 atoms): 150 to 203 s each on 16 vCPUs (AMD EPYC, Intel Xeon)."]}